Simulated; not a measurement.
{"property": "the binding of an adsorbed atom to a step, and its effect on the step's energy", "crystal": "hcp Ru", "terrace": "(0001)", "step": "the A step (close-packed, with a square microfacet)", "guest": "I", "series": ["Adsorbed atoms at the A step (close-packed, with a square microfacet) on Ru(0001), by the guest", "I adsorbed at steps, by the surface and its step"], "method": "Plane-wave PAW DFT in VASP 6.6.1, in r²SCAN+rVV10, PBEsol and RPBE, with the datasets Ru and I (made for PBE), a cutoff of 400 eV and 0.3 eV of first-order Methfessel–Paxton smearing, from which the energies are extrapolated to none. In rVV10, b is 11.95. PBEsol relaxed the atoms, keeping their symmetry, until no force passed 0.016 eV/Å, with rough real-space projectors and 5 k-points in the whole zone. Each method's energy is a single point on that structure, stretched to the method's own bulk lattice, on 9 k-points in PBEsol and as dense a mesh in the others. The runs have no spin. There is no spin–orbit, zero-point or thermal term. No reconstruction was tried, though some real faces and edges have one. The slab is a (01-19) vicinal face of 138 atoms, about 5 layers thick with its lowest 69 atoms held, whose terraces are 10.5 Å wide on average, between A and B steps in turn. It has one guest in each 8.1 Å along the steps. All sites share that cell and k-mesh, and the single points have a dipole correction.", "definitions": "The guest was relaxed from 4 hollow, bridge and top sites in the terrace's middle, and from 6 at the step: the hollows beside its edge or its foot, which is the lower terrace's first bare row, and the edge's bridges and tops. Of those starts, 2 were stopped after at most 15 steps, while still moving and over 0.5 eV above the lowest at the same place. Starts that ended alike are listed once, and one that slid to a repeat of a terrace's site nearer to a step is left out, though it can lie lower. Up to three sites at each place, within 0.25 eV of its lowest, then had each method's single point. No vibrations were calculated, so some sites may be saddles. Sites under the surface, at kinks or in place of a host's atom weren't tried, and may lie lower. The binding is the lowest energy in the terrace's middle less the lowest at the step, so a positive one means that the guest gathers at steps. The ratio of occupancies is the Boltzmann factor of that alone, for dilute guests in equilibrium. The change in the step's energy is for moving one guest from the terraces to each 8.1 Å of step. Distances are PBEsol's, with the edge and the terrace's plane taken at the unrelaxed sites, and neighbours' coordinates are along the step, across it towards the lower terrace, and up from the terrace. A change in the work function is from the clean slab's, is converged only to about 0.04 eV, and is left out where a run's density hadn't settled enough for that.", "known_errors": "This method missed our check against 30 observations of whether a guest gathers at steps, which asked it to beat always guessing steps. The sign of r²SCAN+rVV10's binding was right in 27 of the 29 that it was run on, and PBEsol's and RPBE's in 28 of 30, exactly as many as by that guess. Every wrong sign was that of a binding within about 0.06 eV of zero, and r²SCAN+rVV10's for Fe in Pt compared unlike magnetic states. The test is weak: only two of the observed guests stay on terraces, several were seen as rows and not as single atoms, and it doesn't test the binding's size. Those counts are for our usual k-mesh. On a denser one, r²SCAN+rVV10's binding of S on Cu(100) goes from just under zero to 0.02 eV, which makes that sign wrong too. The cell's size is the largest numerical error that we found. In PBEsol tests of guests on Cu, Mo and Ru, terraces about 1.5 times as wide moved the binding by 0.01 to 0.12 eV, which is 5 to 40% of those over 0.1 eV. From five to seven layers, that of Cu in Mo ranged from 0.30 to 0.35 eV. From five to eight, that of In in Cu fell from 0.13 to 0.09 eV, though on a denser k-mesh only from 0.11 to 0.10. Denser meshes moved four guests' bindings by at most 0.02 eV (17%), but that of S on a thinner slab of Cu(100) from 0.03 to 0.06 eV. For 40 guests on Cu and Ag that we chose for their sensitivity to the mesh, one 1.4 times as dense each way as our usual one moved the bindings by a median of 0.03 eV and by at most 0.05 eV, and those over 0.1 eV by 4 to 30%. On Al, a mesh 1.7 times as dense each way as our usual one moved them by up to 0.05 eV, which took that of Ag from 0.25 to 0.20 eV (20%). Relaxing in each method moved those of In and O on Cu, which have no spin, by under 0.01 eV (5%). In r²SCAN+rVV10 it lowered that of Mo in Cu, whose moment differs between methods, by 0.03 eV (19%). Randomly moved starts found no lower site in four cases.", "binding_to_the_step_eV": {"r²SCAN+rVV10": 0.12, "PBEsol": 0.2, "RPBE": 0.16}, "agreement": "The methods agree on its sign, and their range is 48% of their mean.", "lowest_at_the_step": {"r²SCAN+rVV10": "site 3", "PBEsol": "site 3", "RPBE": "site 5"}, "check_of_the_k_mesh": "On the relaxations' mesh, which is about 1.5 times as coarse each way, PBEsol's binding changes by +22 meV (11%), and its energies relative to the terrace by up to 22 meV. The values' own mesh usually errs by much less.", "log10_of_the_ratio_of_the_best_step_site's_occupancy_to_the_best_terrace_site's": {"25 °C": {"r²SCAN+rVV10": 2.1, "PBEsol": 3.4, "RPBE": 2.6}, "200 °C": {"r²SCAN+rVV10": 1.3, "PBEsol": 2.1, "RPBE": 1.7}, "400 °C": {"r²SCAN+rVV10": 0.9, "PBEsol": 1.5, "RPBE": 1.2}}, "change_in_the_step's_energy_at_this_coverage_meV_per_ang": {"r²SCAN+rVV10": -15, "PBEsol": -25, "RPBE": -19}, "clean_A_and_B_steps_mean_energy_from_thicker_slabs_meV_per_ang": {"r²SCAN+rVV10": 229, "PBEsol": 230, "RPBE": 187}, "sites": [{"site": 1, "place": "on the terrace, in an fcc hollow", "nearest_atoms": "3 Ru of the terrace at 2.68 to 2.70 Å", "above_the_terrace's_plane_ang": 2.13, "energy_relative_to_the_lowest_on_the_terrace_eV": {"r²SCAN+rVV10": 0.0, "PBEsol": 0.0, "RPBE": 0.0}, "neighbours_from_the_guest_ang": ["Ru -1.37 0.76 -2.18", "Ru 1.37 0.76 -2.18", "Ru 0.00 -1.59 -2.18"]}, {"site": 2, "place": "on the terrace, in an hcp hollow", "nearest_atoms": "3 Ru of the terrace at 2.67 to 2.71 Å", "above_the_terrace's_plane_ang": 2.12, "energy_relative_to_the_lowest_on_the_terrace_eV": {"r²SCAN+rVV10": 0.06, "PBEsol": 0.06, "RPBE": 0.07}}, {"site": 3, "place": "at the step", "nearest_atoms": "2 Ru of the edge at 2.73 Å, 2 Ru of the foot at 2.80 Å and 1 Ru of the terrace at 2.95 Å", "beyond_the_edge_ang": 2.18, "above_the_edge_ang": 0.23, "energy_relative_to_the_lowest_on_the_terrace_eV": {"r²SCAN+rVV10": -0.12, "PBEsol": -0.2, "RPBE": -0.02}, "neighbours_from_the_guest_ang": ["Ru -1.35 -2.36 -0.27", "Ru 1.35 -2.36 -0.27", "Ru -1.37 -0.60 -2.37", "Ru 1.37 -0.60 -2.37", "Ru 0.00 1.74 -2.39"]}, {"site": 4, "place": "at the step, in an hcp hollow", "nearest_atoms": "2 Ru of the edge at 2.68 Å and 1 Ru of the terrace at 2.73 Å", "beyond_the_edge_ang": -0.65, "above_the_edge_ang": 2.09, "energy_relative_to_the_lowest_on_the_terrace_eV": {"r²SCAN+rVV10": -0.02, "PBEsol": -0.03, "RPBE": -0.07}}, {"site": 5, "place": "at the step", "nearest_atoms": "2 Ru of the edge at 2.63 Å", "beyond_the_edge_ang": 1.06, "above_the_edge_ang": 1.86, "energy_relative_to_the_lowest_on_the_terrace_eV": {"r²SCAN+rVV10": -0.06, "PBEsol": 0.0, "RPBE": -0.16}}, {"site": 6, "place": "at the step", "nearest_atoms": "1 Ru of the foot at 2.66 Å, 2 Ru of the terrace at 2.81 Å and 1 Ru of the edge at 2.99 Å", "beyond_the_edge_ang": 2.9, "above_the_edge_ang": 0.1, "energy_above_this_place's_lowest_in_the_relaxations_eV": {"PBEsol": 0.22}}, {"site": 7, "place": "at the step, in an fcc hollow", "nearest_atoms": "1 Ru of the edge at 2.68 Å and 2 Ru of the terrace at 2.71 Å", "beyond_the_edge_ang": -1.42, "above_the_edge_ang": 2.1, "energy_above_this_place's_lowest_in_the_relaxations_eV": {"PBEsol": 0.26}}], "clean_slab_in_PBEsol": {"work_function_eV": 4.86, "atom_of_the_terrace": {"neighbours_within_3.1_ang": 9, "filled_d_states'_centre_relative_to_the_Fermi_level_eV": -2.71}, "atom_of_the_foot": {"neighbours_within_3.1_ang": 10, "filled_d_states'_centre_relative_to_the_Fermi_level_eV": -2.84}, "atom_of_the_edge": {"neighbours_within_3.1_ang": 7, "filled_d_states'_centre_relative_to_the_Fermi_level_eV": -2.55}}, "bulk_lattices_ang": {"r²SCAN+rVV10": {"a": 2.701, "c": 4.253}, "PBEsol": {"a": 2.687, "c": 4.235}, "RPBE": {"a": 2.728, "c": 4.299}}, "run_times": ["r²SCAN+rVV10 fit of a bulk lattice, in VASP (2 atoms): 517 s on 16 vCPUs (AMD EPYC).", "PBEsol fit of a bulk lattice, in VASP (2 atoms): 189 s on 16 vCPUs (AMD EPYC).", "RPBE fit of a bulk lattice, in VASP (2 atoms): 158 s on 16 vCPUs (AMD EPYC).", "PBEsol relaxation of a slab, in VASP, 14 runs (46 to 139 atoms): 730 to 6,236 s each on 32 vCPUs (AMD EPYC, Intel Xeon).", "PBEsol relaxation of a slab, in VASP, which ended unfinished, 8 runs (139 atoms): 3,841 to 7,813 s each on 32 vCPUs (AMD EPYC, Intel Xeon).", "PBEsol single point of a slab, in VASP, 8 runs (138 to 139 atoms): 1,427 to 4,052 s each on 32 vCPUs (AMD EPYC, Intel Xeon).", "r²SCAN+rVV10 single point of a slab, in VASP, 6 runs (139 atoms): 2,215 to 4,696 s each on 32 vCPUs (AMD EPYC, Intel Xeon).", "RPBE single point of a slab, in VASP, 6 runs (139 atoms): 1,513 to 2,377 s each on 32 vCPUs (AMD EPYC, Intel Xeon)."]}